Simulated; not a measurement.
{"material": "Pm-3n Nb₃Au(110) on F-43m TiPtGe(110)", "family": "metals on semiconductors and insulators", "design": {"substrate": "TiPtGe", "film": "Nb3Au", "fit": 1}, "method": "One abrupt interface between two stoichiometric slabs in vacuum, at 0 K, with the film strained to the substrate. Indices are on the axes of each space group's standard setting. Each crystal was relaxed beforehand in r²SCAN+rVV10 in VASP. The learned potential PET-MAD ranked its faces and endings, and with D3 chose the arrangement, and but for magnetic metals and some other magnets set the film's thinning and inner displacements and each slab's far face, which DFT holds as they are. r²SCAN+rVV10 in our DFT code (PAW, 480 eV, dipole correction) relaxed up to 6 Å on each side of the interface, and the same atoms of each slab alone, for up to three pairs of endings. The values are those of the pair with the highest work of separation less the cost of its two cuts, which is the potential's less what the bare slabs gain in DFT. Band edges are those of the unstrained bulk crystals in HSE06, plus any spin–orbit shift from r²SCAN in VASP, lined up by the atoms' potentials in each slab's middle, and followed to the interface along any field there.", "check_against_measurements": {"summary": "The barriers were compared with published measurements on 249 pairs, whatever face was measured and with a pair's two barriers related by its measured gap, and were 0.45 eV off for electrons and 0.53 for holes (root mean square), with the largest misses on wide gaps. Their differences between two substrates under one metal beat predicting none, though for electrons only narrowly without the gaps of over 5 eV, but those between two metals on one substrate didn't: they were 0.44 eV off against 0.38, though 70% of those measured at 0.2 eV or more had the right sign. The works were compared with those of 62 pairs, mostly from liquid drops on ceramics or glass and then raised by 28% (the median by which the solid metals' calculated surface energies exceed their liquids' measured surface tensions), and were 0.76 J/m² too high on average, most of all on nitrides, SiC and diamond, and their differences were worse than predicting none (1.04 against 0.54 J/m²). The dipole is unchecked. Where two metals' barriers were calculated to differ by 0.65 eV or more, the measured difference was typically a third of that, so a ranking of metals is the calculation's, and may not hold in real contacts. The 25 electron barriers that were calculated at 0.6 eV or less, with 1.5 eV or more for holes, were 0.5 eV too low on average. About a fifth of the library was added after this comparison: most of its magnets, ordered alloys and semimetals, every crystal of over 24 atoms, and those with Pr, Nd or a noble gas. Eleven electron barriers with those metals, seven of them Cr's, were then 0.77 eV off, or 0.43 without Cr on BN, which was 2.2 eV too low. Three more were stopped unfinished.", "properties": {"electron barrier": {"bar": "missed, with an error in a change of substrate of 0.63 eV, against a bar of 0.40 and 1.31 for predicting no change", "least_change_taken_as_resolved": "0.65 eV"}, "hole barrier": {"bar": "missed, with an error in a change of substrate of 0.80 eV, against a bar of 0.40 and 1.71 for predicting no change", "least_change_taken_as_resolved": "0.8 eV"}}, "failed": {"a barrier's change between two metals on one substrate": "an error of 0.44 eV, against a bar of 0.40 and 0.38 for predicting no change", "work of separation": "an error in a change of 1.04 J/m², against a bar of 0.45 and 0.54 for predicting no change"}}, "known_limit": "Against measurements of liquid metals on crystals with a gap, this method's works of separation did worse than predicting no change. They are those of ideal, clean faces, and can be many times the measured ones, above all on diamond, SiC and nitrides. Our DFT code often warns that a k-mesh, which is shifted off Γ, lacks the crystal's symmetry. For 107 bulk crystals with that warning, the HSE06 gaps were within 0.1 eV of VASP's. Its effect on the slabs is untested.", "warnings": ["Nothing tests how far the two crystals would react in time, or whether this interface could be grown. Other faces, endings or oxygen contents can give very different values."], "caution": "Some of these results are doubtful; see the notes after them.", "substrate": {"formula": "TiPtGe", "space_group": "F-43m", "lattice_lengths_A": [5.937, 5.937, 5.937], "face": "(110)", "cells_in_the_ending": 1, "outer_planes_before_relaxing": "TiPtGe, TiPtGe at 2.1 Å", "on_the_relaxed_bare_face": "each element's outermost atom lies at a depth of 0.0 Å for Ge, 0.1 Å for Ti and 0.2 Å for Pt", "hse06_gap_eV": 1.5, "r2scan_rvv10_gap_without_spin_orbit_coupling_eV": 1.1, "spin_orbit_coupling_included": true, "bare_ionisation_energy_eV": 4.76, "bare_electron_affinity_eV": 3.25}, "film": {"formula": "Nb3Au", "space_group": "Pm-3n", "lattice_lengths_A": [5.203, 5.203, 5.203], "face": "(110)", "cells_in_the_ending": 1, "outer_planes_before_relaxing": "Nb₂, Nb₂ at 0.9 Å, Au₂ at 1.8 Å, Nb₂ at 2.8 Å", "on_the_relaxed_bare_face": "each element's outermost atom lies at a depth of 0.0 Å for Nb and 1.4 Å for Au", "note": "The lattice lengths are the unstrained crystal's, and the bare levels the strained film's.", "bare_work_function_eV": 4.23}, "fit": "2 cells of Nb₃Au(110) on 3 of TiPtGe(110), with [1-10] along [1-1-2], in 74.8 Å² and 163 atoms; the film is strained by −1.2% and −1.2% in the plane and +1.7% along its normal", "values": {"electron_barrier_eV": 0.98, "hole_barrier_eV": 0.53, "work_of_separation_J_per_m2": 3.97, "shortest_distance_across_A": 2.63, "interface_dipole_eV": 0.0}, "standard_errors": {}, "definitions": {"electron_barrier_eV": "The substrate's conduction edge less the Fermi level.", "hole_barrier_eV": "The Fermi level less the substrate's valence edge.", "work_of_separation_J_per_m2": "The energy to part the interface into two relaxed slabs, with the film still strained.", "shortest_distance_across_A": "The shortest distance between an atom of the substrate and one of the film.", "interface_dipole_eV": "How far joining raises the film's levels against the substrate's, from where a common vacuum level puts them."}, "search": ["the learned potential PET-MAD, with D3's dispersion, relaxed 32 placings of 3 pairs of endings, and has a work of separation of 4.09 J/m² for this one", "TiPtGe ends, before relaxing and in one cell of its face, in TiPtGe, TiPtGe at 2.1 Å", "Nb₃Au ends, before relaxing and in one cell of its face, in Nb₂, Nb₂ at 0.9 Å, Au₂ at 1.8 Å, Nb₂ at 2.8 Å"], "other_endings": ["in the same DFT with Nb₃Au ending in Au, Nb₂ at 0.9 Å, Nb₂ at 1.8 Å, Nb₂ at 2.8 Å (the cut goes through a plane of Au₂, and leaves it partly filled, with Au), which ranks 0.48 J/m² behind: electron barrier 1.12 eV, hole barrier 0.39 eV, dipole +0.10 eV and work of separation 3.45 J/m², with a bare work function of 4.47 eV for Nb₃Au and Au–Pt nearest across (its joined cell's furthest atom, of Pt, moved 1.46 Å; less sure, for states deep in a bare slab's gap and a rearranged joined cell)", "in the same DFT with Nb₃Au ending in Nb₂, Au₂ at 0.9 Å, Nb₂ at 1.8 Å, Nb₂ at 2.8 Å, which ranks 0.67 J/m² behind: electron barrier 0.93 eV, hole barrier 0.57 eV, dipole −0.34 eV and work of separation 3.30 J/m², with a bare work function of 3.84 eV for Nb₃Au and Nb–Pt nearest across (its joined cell's furthest atom, of Nb, moved 0.64 Å; less sure, for states deep in a bare slab's gap)"], "bonding": "shortest distance across 2.63 Å (Nb–Ge, the film's atom first); contacts within 1.17 times their covalent radii and 0.7 Å of both atoms' shortest: Nb–Ge 10.7 per nm² at 2.63–2.93 Å, Nb–Pt 8.0 per nm² at 2.69–3.00 Å, Nb–Ti 10.7 per nm² at 2.70–3.12 Å", "structure": {"cell_A": [[4.198, 5.937, 0.0], [-8.396, 5.937, 0.0], [0.0, 0.0, 50.4]], "symbols": "Ti Pt Ge Ti Pt Ge Ti Pt Ge Ti Pt Ge Ti Pt Ge Ti Pt Ge Ti Pt Ge Ti Pt Ge Ti Pt Ge Ti Pt Ge Ti Pt Ge Ti Pt Ge Ti Pt Ge Ti Pt Ge Ti Pt Ge Ti Pt Ge Ti Pt Ge Ti Pt Ge Ti Pt Ge Ti Pt Ge Ti Pt Ge Ti Pt Ge Ti Pt Ge Ti Pt Ge Ti Pt Ge Ti Pt Ge Ti Pt Ge Ti Pt Ge Ti Pt Ge Ti Pt Ge Ti Pt Ge Ti Pt Ge Ti Pt Ge Nb Nb Au Au Nb Nb Nb Nb Nb Nb Au Au Nb Nb Nb Nb Nb Nb Au Au Nb Nb Nb Nb Nb Nb Au Au Nb Nb Nb Nb Nb Nb Au Au Nb Nb Nb Nb Nb Nb Au Au Nb Nb Nb Nb Nb Nb Au Au Nb Nb Nb Nb Nb Nb Au Au Nb Nb Nb Nb", "substrate_atoms": 99, "positions_from_the_learned_potential_A": [[-4.2, 5.91, 7.06], [-2.1, 10.37, 7.13], [-4.2, 8.92, 6.97], [-2.1, 8.89, 9.09], [-4.2, 7.41, 9.13], [-2.1, 5.96, 9.13], [-4.2, 5.94, 11.21], [-6.3, 4.46, 11.19], [-4.2, 8.91, 11.21], [-2.1, 8.91, 13.29], [-4.2, 7.42, 13.29], [-2.1, 5.94, 13.29], [-4.2, 5.94, 15.39], [-2.1, 10.39, 15.39], [-4.2, 8.91, 15.39], [-2.1, 8.91, 17.49], [-4.2, 7.42, 17.49], [-2.1, 5.94, 17.49], [-4.2, 5.94, 19.59], [-2.1, 10.39, 19.59], [-4.2, 8.91, 19.59], [-2.1, 8.91, 21.69], [-4.2, 7.42, 21.69], [-2.1, 5.94, 21.69], [-4.2, 5.95, 23.79], [-6.3, 4.46, 23.79], [-4.19, 8.93, 23.77], [-2.1, 8.95, 25.94], [-4.19, 7.45, 25.84], [-2.12, 5.91, 25.84], [-4.15, 5.84, 27.87], [-6.27, 4.46, 28.04], [-4.21, 8.83, 28.02], [-4.2, 11.85, 7.06], [2.1, 4.44, 7.13], [0.0, 2.99, 6.97], [-6.3, 8.89, 9.09], [-0.0, 1.47, 9.13], [-6.3, 5.96, 9.13], [0.0, 0.0, 11.21], [2.1, 4.46, 11.19], [0.0, 2.97, 11.21], [2.1, 2.97, 13.29], [0.0, 1.48, 13.29], [-6.3, 5.94, 13.29], [0.0, 0.0, 15.39], [2.1, 4.45, 15.39], [-0.0, 2.97, 15.39], [-6.3, 8.91, 17.49], [-0.0, 1.48, 17.49], [-6.3, 5.94, 17.49], [0.0, 0.0, 19.59], [2.1, 4.45, 19.59], [-0.0, 2.97, 19.59], [2.1, 2.97, 21.69], [-0.0, 1.48, 21.69], [-6.3, 5.94, 21.69], [-8.39, 5.94, 23.77], [2.1, 4.46, 23.8], [0.01, 2.99, 23.76], [2.11, 3.02, 25.94], [0.03, 1.49, 25.81], [-6.28, 5.93, 25.87], [-8.35, 5.92, 27.93], [2.11, 4.54, 28.03], [-0.05, 2.74, 27.98], [0.0, 5.91, 7.06], [-2.1, 4.44, 7.13], [-4.2, 2.99, 6.97], [-2.1, 2.96, 9.09], [-0.0, 7.41, 9.13], [2.1, 5.96, 9.13], [0.0, 5.94, 11.21], [-2.1, 4.46, 11.19], [-4.2, 2.97, 11.21], [-2.1, 2.97, 13.29], [0.0, 7.42, 13.29], [2.1, 5.94, 13.29], [-0.0, 5.94, 15.39], [-2.1, 4.45, 15.39], [0.0, 8.91, 15.39], [-2.1, 2.97, 17.49], [0.0, 7.42, 17.49], [2.1, 5.94, 17.49], [-0.0, 5.94, 19.59], [-2.1, 4.45, 19.59], [0.0, 8.91, 19.59], [-2.1, 2.97, 21.69], [0.0, 7.42, 21.69], [2.1, 5.94, 21.69], [-0.0, 5.94, 23.77], [-2.11, 4.45, 23.78], [-4.21, 2.99, 23.76], [-2.12, 2.93, 25.85], [-0.04, 7.43, 25.81], [2.11, 5.96, 25.86], [-0.04, 5.92, 27.85], [-2.11, 4.32, 27.95], [-0.01, 8.69, 28.08], [2.64, 5.83, 43.43], [-6.93, 5.66, 43.43], [-4.28, 9.4, 42.75], [-0.01, 2.09, 42.75], [1.56, 4.31, 41.81], [-5.86, 7.18, 41.8], [-4.25, 11.68, 40.88], [2.05, 7.23, 40.88], [0.5, 2.81, 40.01], [-4.79, 8.69, 40.01], [-6.35, 6.48, 39.03], [2.06, 5.01, 39.03], [-0.56, 1.31, 38.09], [-3.73, 10.19, 38.09], [-6.35, 8.72, 37.18], [-0.05, 4.26, 37.18], [2.57, 5.74, 36.26], [-6.86, 5.76, 36.26], [-4.25, 9.46, 35.31], [-0.05, 2.04, 35.3], [1.52, 4.26, 34.32], [-5.82, 7.26, 34.33], [-4.26, 11.67, 33.51], [2.06, 7.23, 33.4], [0.44, 2.69, 32.46], [-4.73, 8.75, 32.44], [-6.43, 6.31, 31.64], [2.14, 5.05, 31.6], [-0.57, 1.27, 30.38], [-3.78, 10.28, 30.37], [-6.44, 8.54, 29.88], [-0.03, 4.33, 30.1], [-1.56, 8.79, 43.43], [-2.73, 2.7, 43.43], [-0.08, 6.43, 42.75], [-4.21, 5.06, 42.75], [-2.63, 7.28, 41.81], [-1.66, 4.22, 41.8], [-0.05, 8.72, 40.88], [-2.15, 10.2, 40.88], [-3.7, 5.78, 40.01], [-0.59, 5.72, 40.01], [-2.15, 3.51, 39.03], [-2.14, 7.98, 39.03], [-4.76, 4.28, 38.09], [0.47, 7.22, 38.09], [-2.15, 5.75, 37.18], [-4.25, 7.23, 37.18], [-1.63, 8.7, 36.26], [-2.66, 2.79, 36.26], [-0.05, 6.49, 35.31], [-4.24, 5.0, 35.3], [-2.67, 7.24, 34.33], [-1.61, 4.25, 34.33], [-0.04, 8.72, 33.46], [-2.15, 10.21, 33.52], [-3.73, 5.65, 32.55], [-0.53, 5.86, 32.54], [-2.19, 3.48, 31.58], [-2.06, 8.2, 31.58], [-4.7, 4.17, 30.37], [0.55, 7.28, 30.39], [-2.08, 5.95, 30.12], [-4.31, 7.18, 30.16]], "relaxed_positions_A": [[-4.2, 5.91, 7.06], [-2.1, 10.37, 7.13], [-4.2, 8.92, 6.97], [-2.1, 8.89, 9.09], [-4.2, 7.41, 9.13], [-2.1, 5.96, 9.13], [-4.2, 5.94, 11.21], [-6.3, 4.46, 11.19], [-4.2, 8.91, 11.21], [-2.1, 8.91, 13.29], [-4.2, 7.42, 13.29], [-2.1, 5.94, 13.29], [-4.2, 5.94, 15.39], [-2.1, 10.39, 15.39], [-4.2, 8.91, 15.39], [-2.1, 8.91, 17.49], [-4.2, 7.42, 17.49], [-2.1, 5.94, 17.49], [-4.2, 5.94, 19.59], [-2.1, 10.39, 19.59], [-4.2, 8.91, 19.59], [-2.1, 8.91, 21.69], [-4.2, 7.42, 21.69], [-2.1, 5.94, 21.69], [-4.2, 5.94, 23.79], [-6.29, 4.45, 23.8], [-4.2, 8.92, 23.77], [-2.1, 8.97, 25.96], [-4.19, 7.45, 25.84], [-2.11, 5.92, 25.86], [-4.15, 5.85, 27.86], [-6.26, 4.48, 28.09], [-4.2, 8.82, 28.03], [-4.2, 11.85, 7.06], [2.1, 4.44, 7.13], [0.0, 2.99, 6.97], [-6.3, 8.89, 9.09], [-0.0, 1.47, 9.13], [-6.3, 5.96, 9.13], [0.0, 0.0, 11.21], [2.1, 4.46, 11.19], [0.0, 2.97, 11.21], [2.1, 2.97, 13.29], [0.0, 1.48, 13.29], [-6.3, 5.94, 13.29], [0.0, 0.0, 15.39], [2.1, 4.45, 15.39], [0.0, 2.97, 15.39], [-6.3, 8.91, 17.49], [0.0, 1.48, 17.49], [-6.3, 5.94, 17.49], [0.0, 0.0, 19.59], [2.1, 4.45, 19.59], [0.0, 2.97, 19.59], [2.1, 2.97, 21.69], [0.0, 1.48, 21.69], [-6.3, 5.94, 21.69], [-8.39, 5.93, 23.77], [2.1, 4.45, 23.81], [0.01, 2.98, 23.77], [2.12, 3.01, 25.95], [0.03, 1.47, 25.81], [-6.27, 5.93, 25.89], [-8.35, 5.9, 27.94], [2.11, 4.54, 28.07], [-0.1, 2.72, 27.97], [0.0, 5.91, 7.06], [-2.1, 4.44, 7.13], [-4.2, 2.99, 6.97], [-2.1, 2.96, 9.09], [-0.0, 7.41, 9.13], [2.1, 5.96, 9.13], [0.0, 5.94, 11.21], [-2.1, 4.46, 11.19], [-4.2, 2.97, 11.21], [-2.1, 2.97, 13.29], [0.0, 7.42, 13.29], [2.1, 5.94, 13.29], [0.0, 5.94, 15.39], [-2.1, 4.45, 15.39], [0.0, 8.91, 15.39], [-2.1, 2.97, 17.49], [0.0, 7.42, 17.49], [2.1, 5.94, 17.49], [0.0, 5.94, 19.59], [-2.1, 4.45, 19.59], [0.0, 8.91, 19.59], [-2.1, 2.97, 21.69], [0.0, 7.42, 21.69], [2.1, 5.94, 21.69], [-0.0, 5.94, 23.79], [-2.1, 4.45, 23.78], [-4.2, 2.98, 23.77], [-2.11, 2.92, 25.83], [-0.03, 7.44, 25.84], [2.11, 5.94, 25.89], [-0.03, 5.93, 27.89], [-2.09, 4.37, 27.91], [0.04, 8.71, 28.14], [2.62, 5.84, 43.49], [-6.95, 5.68, 43.48], [-4.3, 9.41, 42.8], [-0.03, 2.1, 42.8], [1.54, 4.32, 41.86], [-5.88, 7.2, 41.85], [-4.27, 11.7, 40.93], [2.03, 7.24, 40.93], [0.48, 2.82, 40.07], [-4.81, 8.7, 40.06], [-6.37, 6.49, 39.08], [2.03, 5.02, 39.08], [-0.58, 1.32, 38.15], [-3.75, 10.2, 38.14], [-6.37, 8.73, 37.23], [-0.07, 4.27, 37.23], [2.55, 5.75, 36.32], [-6.88, 5.77, 36.32], [-4.27, 9.47, 35.36], [-0.07, 2.05, 35.36], [1.51, 4.28, 34.41], [-5.84, 7.24, 34.41], [-4.26, 11.68, 33.5], [2.02, 7.18, 33.46], [0.45, 2.71, 32.53], [-4.76, 8.76, 32.53], [-6.43, 6.37, 31.67], [2.12, 5.01, 31.63], [-0.6, 1.29, 30.42], [-3.78, 10.21, 30.4], [-6.44, 8.51, 29.89], [-0.04, 4.27, 30.1], [-1.58, 8.81, 43.49], [-2.75, 2.71, 43.48], [-0.1, 6.44, 42.8], [-4.23, 5.07, 42.8], [-2.66, 7.29, 41.86], [-1.68, 4.23, 41.85], [-0.07, 8.73, 40.93], [-2.17, 10.21, 40.93], [-3.72, 5.79, 40.07], [-0.61, 5.73, 40.06], [-2.17, 3.53, 39.08], [-2.16, 7.99, 39.08], [-4.78, 4.29, 38.15], [0.45, 7.23, 38.14], [-2.17, 5.76, 37.23], [-4.27, 7.24, 37.23], [-1.65, 8.72, 36.32], [-2.68, 2.81, 36.32], [-0.07, 6.5, 35.36], [-4.27, 5.02, 35.36], [-2.69, 7.23, 34.45], [-1.63, 4.27, 34.42], [-0.03, 8.75, 33.51], [-2.16, 10.22, 33.53], [-3.76, 5.68, 32.61], [-0.52, 5.82, 32.59], [-2.19, 3.49, 31.66], [-2.08, 8.13, 31.69], [-4.74, 4.2, 30.44], [0.54, 7.23, 30.47], [-2.07, 5.9, 30.16], [-4.25, 7.21, 30.19]], "largest_force_eV_per_A": 0.037}, "notes_on_the_results": {"warnings": ["Alone, the slab of TiPtGe has states deep in its gap, as a face that isn't fully reconstructed does. Its bare levels, the dipole and the work may therefore be far from a real surface's, and so may the line-up where the crystals hardly bond."]}, "run_times": ["structure search with the learned potential PET-MAD and D3 (163 atoms): 346 s on 16 vCPUs (AMD EPYC).", "r²SCAN+rVV10 potentials and edges of a bulk crystal in our DFT code (3 atoms): 5 s on 16 vCPUs (AMD EPYC).", "HSE06 band edges of a bulk crystal in our DFT code (3 atoms): 8 s on 16 vCPUs (AMD EPYC).", "r²SCAN+rVV10 relaxation of a slab in our DFT code, 7 runs (64 to 163 atoms): 69 to 1,204 s each on 16 vCPUs (AMD EPYC, Intel Xeon).", "r²SCAN+rVV10 single point of a slab in our DFT code, 3 runs (163 atoms): 404 to 686 s each on 60 vCPUs (Intel Xeon).", "r²SCAN+rVV10 single point of a slab in our DFT code, 4 runs (64 to 99 atoms): 97 to 328 s each on 16 vCPUs (AMD EPYC, Intel Xeon)."]}